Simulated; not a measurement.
{"series": "The (10-10) films of TaSi2 (C40) with both faces ending in Si that, as cut, lies 0.66 Å above the next layer, of Si", "what_changes": "the thickness", "about": "These values are gathered from the members' own records, and the series may have further members that aren't given here. A pair of members is compared in the methods that have both. The methods disagree on it if two put it in opposite orders, each by more than any stated margin, and it's otherwise too close to tell if one is within that margin. Signs are counted likewise. A percentage is null where the mean size is within the margin. Agreement between methods doesn't show that they're right.", "quantities": [{"quantity": "the ballistic conductance per area along [1-210], in 1/(fΩ m²)", "methods_and_checks": ["Plane-wave DFT in VASP, for perfect, free-standing cuts through the crystal, relaxed in r²SCAN in their shortest repeat, and scaled to each other method's lattice. PBEsol+SOC has spin–orbit coupling. Sizes are nominal. The ballistic conductance counts the open channels at 300 K, and isn't a resistivity. It hasn't been checked against measurements."], "members": [{"member": "0.37 nm, of Ta2Si6", "r²SCAN": 0.565, "PBEsol": 0.624, "RPBE": 0.54, "PBEsol+SOC": 0.644}, {"member": "0.78 nm, of Ta5Si12", "r²SCAN": 0.259, "PBEsol": 0.291, "RPBE": 0.278, "PBEsol+SOC": 0.267}, {"member": "1.20 nm, of Ta8Si18", "r²SCAN": 0.262, "PBEsol": 0.261, "RPBE": 0.262, "PBEsol+SOC": 0.24}, {"member": "1.61 nm, of Ta11Si24", "r²SCAN": 0.242, "PBEsol": 0.256, "RPBE": 0.25, "PBEsol+SOC": 0.22}], "agreement": {"margin": 0.01, "all methods": {"on_each_member's_sign": {"agree": 4, "disagree": 0}, "on_each_pair's_order": {"agree": 4, "disagree": 0, "too_close_to_tell": 2}}, "PBEsol against r²SCAN": {"on_each_member's_sign": {"agree": 4, "disagree": 0}, "on_each_pair's_order": {"agree": 4, "disagree": 0, "too_close_to_tell": 2}, "mean_difference": 0.026, "mean_absolute_difference_as_percent_of_the_mean_size": 8.0, "mean_absolute_difference_in_changes_between_members_as_percent_of_their_mean_size": 20.4}, "RPBE against r²SCAN": {"on_each_member's_sign": {"agree": 4, "disagree": 0}, "on_each_pair's_order": {"agree": 5, "disagree": 0, "too_close_to_tell": 1}, "mean_difference": 0.0005, "mean_absolute_difference_as_percent_of_the_mean_size": 3.9, "mean_absolute_difference_in_changes_between_members_as_percent_of_their_mean_size": 14.4}, "PBEsol+SOC against r²SCAN": {"on_each_member's_sign": {"agree": 4, "disagree": 0}, "on_each_pair's_order": {"agree": 5, "disagree": 0, "too_close_to_tell": 1}, "mean_difference": 0.0108, "mean_absolute_difference_as_percent_of_the_mean_size": 9.9, "mean_absolute_difference_in_changes_between_members_as_percent_of_their_mean_size": 34.3}}}, {"quantity": "the ballistic conductance per area along [0001], in 1/(fΩ m²)", "methods_and_checks": ["Plane-wave DFT in VASP, for perfect, free-standing cuts through the crystal, relaxed in r²SCAN in their shortest repeat, and scaled to each other method's lattice. PBEsol+SOC has spin–orbit coupling. Sizes are nominal. The ballistic conductance counts the open channels at 300 K, and isn't a resistivity. It hasn't been checked against measurements."], "members": [{"member": "0.37 nm, of Ta2Si6", "r²SCAN": 0.421, "PBEsol": 0.45, "RPBE": 0.46, "PBEsol+SOC": 0.434}, {"member": "0.78 nm, of Ta5Si12", "r²SCAN": 0.317, "PBEsol": 0.352, "RPBE": 0.34, "PBEsol+SOC": 0.348}, {"member": "1.20 nm, of Ta8Si18", "r²SCAN": 0.37, "PBEsol": 0.386, "RPBE": 0.387, "PBEsol+SOC": 0.339}, {"member": "1.61 nm, of Ta11Si24", "r²SCAN": 0.277, "PBEsol": 0.289, "RPBE": 0.276, "PBEsol+SOC": 0.265}], "agreement": {"margin": 0.01, "all methods": {"on_each_member's_sign": {"agree": 4, "disagree": 0}, "on_each_pair's_order": {"agree": 5, "disagree": 0, "too_close_to_tell": 1}}, "PBEsol against r²SCAN": {"on_each_member's_sign": {"agree": 4, "disagree": 0}, "on_each_pair's_order": {"agree": 6, "disagree": 0}, "mean_difference": 0.023, "mean_absolute_difference_as_percent_of_the_mean_size": 6.6, "mean_absolute_difference_in_changes_between_members_as_percent_of_their_mean_size": 16.9}, "RPBE against r²SCAN": {"on_each_member's_sign": {"agree": 4, "disagree": 0}, "on_each_pair's_order": {"agree": 6, "disagree": 0}, "mean_difference": 0.0195, "mean_absolute_difference_as_percent_of_the_mean_size": 5.8, "mean_absolute_difference_in_changes_between_members_as_percent_of_their_mean_size": 26.0}, "PBEsol+SOC against r²SCAN": {"on_each_member's_sign": {"agree": 4, "disagree": 0}, "on_each_pair's_order": {"agree": 5, "disagree": 0, "too_close_to_tell": 1}, "mean_difference": 0.00025, "mean_absolute_difference_as_percent_of_the_mean_size": 6.3, "mean_absolute_difference_in_changes_between_members_as_percent_of_their_mean_size": 43.5}}}, {"quantity": "the excess energy over the bulk and any surplus element, for the nominal surface, as a mean of both faces, in J/m²", "methods_and_checks": ["Plane-wave DFT in VASP, for perfect, free-standing cuts through the crystal, relaxed in r²SCAN in their shortest repeat, and scaled to each other method's lattice. PBEsol+SOC has spin–orbit coupling. Sizes are nominal. The ballistic conductance counts the open channels at 300 K, and isn't a resistivity. It hasn't been checked against measurements."], "members": [{"member": "0.37 nm, of Ta2Si6", "r²SCAN": 1.73, "PBEsol": 1.82, "RPBE": 1.5}, {"member": "0.78 nm, of Ta5Si12", "r²SCAN": 2.07, "PBEsol": 2.11, "RPBE": 1.79}, {"member": "1.20 nm, of Ta8Si18", "r²SCAN": 2.08, "PBEsol": 2.13, "RPBE": 1.8}, {"member": "1.61 nm, of Ta11Si24", "r²SCAN": 2.06, "PBEsol": 2.11, "RPBE": 1.78}], "agreement": {"margin": 0.03, "all methods": {"on_each_member's_sign": {"agree": 4, "disagree": 0}, "on_each_pair's_order": {"agree": 3, "disagree": 0, "too_close_to_tell": 3}}, "PBEsol against r²SCAN": {"on_each_member's_sign": {"agree": 4, "disagree": 0}, "on_each_pair's_order": {"agree": 3, "disagree": 0, "too_close_to_tell": 3}, "mean_difference": 0.0575, "mean_absolute_difference_as_percent_of_the_mean_size": 2.9, "mean_absolute_difference_in_changes_between_members_as_percent_of_their_mean_size": 14.2}, "RPBE against r²SCAN": {"on_each_member's_sign": {"agree": 4, "disagree": 0}, "on_each_pair's_order": {"agree": 3, "disagree": 0, "too_close_to_tell": 3}, "mean_difference": -0.267, "mean_absolute_difference_as_percent_of_the_mean_size": 13.5, "mean_absolute_difference_in_changes_between_members_as_percent_of_their_mean_size": 14.2}}}]}